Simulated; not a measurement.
{"material": "Pn-3m SiC₂N₄(100) on P6₃mc CdS(10-10)", "family": "junctions of semiconductors and insulators", "design": {"substrate": "CdS", "film": "SiC2N4", "fit": 1}, "method": "Our DFT code. r²SCAN+rVV10 with PAW at 480 eV and a dipole correction, on two stoichiometric slabs that meet at one interface, in vacuum. A metal's slab is about 12 Å thick, and another's about 18 to 22 Å, or less in the densest crystals. The learned potential PET-MAD, with D3, thins the strained film, relaxes each slab's far face, and searches the placings of a few stored endings. It moves a magnetic metal, and some other magnets, only as a whole, and those thin as a usual metal does. For up to three pairs of endings, DFT then relaxes up to 6 Å on each side of the interface, with the rest of the film rigid, and the same atoms of each slab alone. The values are those of the pair with the highest work of separation less the cost of its two cuts, which is the potential's less what the bare slabs gain in DFT. Band edges are the unstrained bulk crystals' in HSE06, plus spin–orbit shifts from r²SCAN in VASP where an element is as heavy as Cu (in a magnet, only with Se, Br, Te or I). They are lined up by the atoms' potentials in each slab's middle, and followed to the interface along any field there. Where a metal's carriers enter r²SCAN's own bands, they are read just behind the relaxed atoms. The crystals were relaxed once beforehand in VASP's r²SCAN+rVV10, and PET-MAD ranked their faces.", "check_against_measurements": {"summary": "The valence offsets were compared with published measurements on 103 pairs, whatever face was measured, and the conduction offsets on 40, many of them derived from measured gaps. They were 0.91 and 0.93 eV off (root mean square). Half of the valence offsets were within 0.38 eV, but 19 missed by over 1 eV, and the worst by 3.9 eV. Sorted afterwards, those with a face that is said to be made neutral by a partly filled plane, or with a warning of a field, did no better than predicting no change, and those with a gap of over 6 eV were about 1.2 eV off. The work and the dipole are unchecked. About a fifth of the library was added after this comparison: most of its magnets, ordered alloys and semimetals, every crystal of over 24 atoms, and those with Pr, Nd or a noble gas.", "properties": {"valence offset": {"bar": "missed, with a mean error in a change of 0.92 eV, against a bar of 0.35 and 1.76 for predicting no change", "least_change_taken_as_resolved": "0.95 eV"}, "conduction offset": {"bar": "missed, with a mean error in a change of 0.70 eV, against a bar of 0.35 and 1.42 for predicting no change", "least_change_taken_as_resolved": "0.95 eV"}}}, "no_result": "In the learned potential PET-MAD the two crystals' atoms mix at once, so the search found no abrupt interface.", "run_times": ["r²SCAN+rVV10 potentials and edges of a bulk crystal in our DFT code, 2 runs (4 to 14 atoms): 5 s each on 16 vCPUs (AMD EPYC, Intel Xeon).", "HSE06 band edges of a bulk crystal in our DFT code, 2 runs (4 to 14 atoms): 7 to 23 s each on 16 vCPUs (AMD EPYC, Intel Xeon)."]}